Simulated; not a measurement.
{"formula": "BaSrBi2O6", "space_group": "P2_1", "property": "orbital make-up of the electronic states", "method": {"name": "r²SCAN, with Löwdin's projections of the states", "program": "our DFT code", "known_error": "In our tests on 61 crystals, our DFT code and VASP agreed within 0.05 eV on a centre and 1 point on a share nine times in ten, but another choice of orbitals often changes a share by 10 to 60% of itself, and typically moves a centre by 0.1 eV, or by 0.3 for an early metal's d and 0.7 for a metal's p."}, "notes": ["Our DFT code projects the states on free atoms' orbitals, made orthogonal by Löwdin's method, and our own script averages over energy, so counts and shares are approximate.", "A shell's centre is the mean energy of the middle 80% of its filled states, over all its element's atoms, and its marks are the means around their 10% and 90% points. Its count includes its share of the bonds, so a formally empty shell has one too.", "What a shell has below the lowest energy that is counted, as in the 2s bands of N, O and F, is left out, so its count can be short.", "Energies are from the valence-band top, and states are counted down to −12 eV, or −17 for Ba 5p and Bi 6s. A shell may have gaps between its marks, so its centre is a mean and needn't be a level. Weight in a distant band can pull a mark far out, and the centre too.", "The shares of the highest filled and the lowest empty state are means over any states that are degenerate with them. Those within 0.3 eV can differ, since a flatter band nearby can outweigh that state.", "The rest of the states lies in shells that aren't named, such as most elements' outer s, or in no orbital, as between the atoms. Most metals' empty p shells aren't projected on, so their neighbours' counts and shares take in part of that weight.", "The empty d shells of Ba and Sr are projected on for the shares, and not for the counts.", "The d shells of Ba and Sr are wide enough to take in part of the neighbours' states, so their weight in the filled states can be too high.", "These states are calculated without spin–orbit coupling, which would split Ba 5p and Bi 6p.", "The remaining notes are on the crystal's structure and ground state.", "With spin–orbit coupling a gap in r²SCAN is usually too narrow, so it needn't be nearer the real one than the gap without."], "values": {"filled_shells": {"Ba 5p": {"electrons_per_atom": 5.9, "centre_eV": -11.66, "lower_mark_eV": -11.8, "upper_mark_eV": -11.0}, "Bi 6s": {"electrons_per_atom": 1.4, "centre_eV": -8.89, "lower_mark_eV": -11.0, "upper_mark_eV": -1.6}, "Bi 6p": {"electrons_per_atom": 1.2, "centre_eV": -4.47, "lower_mark_eV": -6.3, "upper_mark_eV": -2.7}, "O 2p": {"electrons_per_atom": 5.1, "centre_eV": -2.64, "lower_mark_eV": -5.5, "upper_mark_eV": -1.5}}, "shares_within_0.3_eV_of_the_valence_band_top_percent": {"O 2p": 72, "Bi 6s": 20, "Bi 6p": 3, "Sr 4d": 1, "the rest": 4}, "shares_within_0.3_eV_of_the_conduction_band_bottom_percent": {"O 2p": 46, "Bi 6s": 26, "Bi 6p": 17, "Sr 4d": 1, "Ba 5d": 1, "the rest": 8}, "shares_of_the_highest_filled_state_percent": {"O 2p": 73, "Bi 6s": 20, "Bi 6p": 2, "the rest": 3}, "shares_of_the_lowest_empty_state_percent": {"O 2p": 44, "Bi 6s": 26, "Bi 6p": 18, "Sr 4d": 1, "Ba 5d": 1, "the rest": 9}}, "structure": {"cell": {"a": 6.044, "b": 6.135, "c": 8.67, "beta": 90.56}, "sites": [["Ba", "2a", 0.2417, 0, 0.0014], ["Sr", "2a", 0.2616, 0.9242, 0.5], ["Bi", "2a", 0.2472, 0.4691, 0.2604], ["Bi", "2a", 0.2482, 0.4681, 0.7407], ["O", "2a", 0.0378, 0.7737, 0.7784], ["O", "2a", 0.0523, 0.7549, 0.2186], ["O", "2a", 0.1491, 0.5071, 0.4962], ["O", "2a", 0.3175, 0.4534, 0.0224], ["O", "2a", 0.4436, 0.193, 0.3128], ["O", "2a", 0.4763, 0.1717, 0.6884]], "relaxed_in": "r²SCAN", "starting_structure": "a guess, made by putting other elements into another crystal's structure, and relaxing or resizing it with learned potentials"}, "ground_state": {"method": "r²SCAN", "program": "our DFT code", "energy_above_hull_meV_per_atom": 4, "magnetic_order": "none"}, "notes_on_the_results": {"notes": ["The highest energy at which Ba 5p holds most of the states is −11.46 eV, with no empty range between that and the next filled states.", "The remaining notes are on the crystal's structure and ground state.", "At its size, the gap in r²SCAN is typically 20 to 40% too narrow, by our tests, and can be under half the real one."]}, "run_times": {"this_property": ["Our DFT code, r²SCAN single point with density of states, 2 runs (20 atoms, 100 k-points, 567-point k-mesh for the density of states): 69 to 81 s each on 16 vCPUs (AMD EPYC).", "Of these, the runs added for the analysis of the shells (methods run: r²SCAN) used 18 vCPU-minutes.", "Of these, the runs added for the analysis of the band edges (methods run: r²SCAN) used 22 vCPU-minutes.", "A calculation may also rest on runs that weren't added for it."]}}